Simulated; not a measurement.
{"material": "F-43m BAs(110) on Pna2₁ BiInO₃(010)", "family": "junctions of semiconductors and insulators", "design": {"substrate": "BiInO3", "film": "BAs", "fit": 1}, "method": "One abrupt interface between two stoichiometric slabs in vacuum, at 0 K, with the film strained to the substrate. Indices are on the axes of each space group's standard setting. Each crystal was relaxed beforehand in r²SCAN+rVV10 in VASP. The learned potential PET-MAD ranked its faces and endings, and with D3 chose the arrangement, and but for magnetic metals and some other magnets set the film's thinning and inner displacements and each slab's far face, which DFT holds as they are. r²SCAN+rVV10 in our DFT code (PAW, 480 eV, dipole correction) relaxed up to 6 Å on each side of the interface, and the same atoms of each slab alone, for up to three pairs of endings. The values are those of the pair with the highest work of separation less the cost of its two cuts, which is the potential's less what the bare slabs gain in DFT. Band edges are those of the unstrained bulk crystals in HSE06, plus any spin–orbit shift, lined up by the atoms' potentials in each slab's middle, and followed to the interface along any field there. The spin–orbit shifts of BiInO₃ are HSE06's own, on that build. They're how far the whole zone's edges move, against the mean potential, when the coupling is turned on. The spin–orbit shifts of BAs are from r²SCAN in VASP.", "check_against_measurements": {"summary": "The valence offsets were compared with published measurements on 103 pairs, whatever face was measured, and the conduction offsets on 40, many of them derived from measured gaps. They were 0.91 and 0.93 eV off (root mean square). Half of the valence offsets were within 0.38 eV, but 19 missed by over 1 eV, and the worst by 3.9 eV. Sorted afterwards, those with a face that is said to be made neutral by a partly filled plane, or with a warning of a field, did no better than predicting no change, and those with a gap of over 6 eV were about 1.2 eV off. The work and the dipole are unchecked. About a fifth of the library was added after this comparison: most of its magnets, ordered alloys and semimetals, every crystal of over 24 atoms, and those with Pr, Nd or a noble gas.", "properties": {"valence offset": {"bar": "missed, with a mean error in a change of 0.92 eV, against a bar of 0.35 and 1.76 for predicting no change", "least_change_taken_as_resolved": "0.95 eV"}, "conduction offset": {"bar": "missed, with a mean error in a change of 0.70 eV, against a bar of 0.35 and 1.42 for predicting no change", "least_change_taken_as_resolved": "0.95 eV"}}}, "known_limit": "Our DFT code often warns that a k-mesh, which is shifted off Γ, lacks the crystal's symmetry. For 107 bulk crystals with that warning, the HSE06 gaps were within 0.1 eV of VASP's. Its effect on the slabs is untested.", "warnings": ["Nothing tests how far the two crystals would react in time, or whether this interface could be grown. Other faces, endings or oxygen contents can give very different values."], "caution": "Some of these results are doubtful; see the notes after them.", "substrate": {"formula": "BiInO3", "space_group": "Pna2_1", "lattice_lengths_A": [5.972, 5.618, 8.322], "face": "(010)", "cells_in_the_ending": 1, "outer_planes_before_relaxing": "O₂, O at 0.5 Å, Bi₂In₂ at 1.1 Å, O₂ at 1.9 Å", "on_the_relaxed_bare_face": "each element's outermost atom lies at a depth of 0.0 Å for O, 0.7 Å for Bi and 1.1 Å for In", "hse06_gap_eV": 3.68, "r2scan_rvv10_gap_without_spin_orbit_coupling_eV": 3.42, "spin_orbit_coupling_included": true, "bare_ionisation_energy_eV": 6.65, "bare_electron_affinity_eV": 2.98}, "film": {"formula": "BAs", "space_group": "F-43m", "lattice_lengths_A": [4.78, 4.78, 4.78], "face": "(110)", "cells_in_the_ending": 1, "outer_planes_before_relaxing": "BAs, BAs at 1.7 Å", "on_the_relaxed_bare_face": "each element's outermost atom lies at a depth of 0.0 Å for As and 0.5 Å for B", "note": "The lattice lengths are the unstrained crystal's, and the bare levels the strained film's.", "hse06_gap_eV": 1.75, "r2scan_rvv10_gap_without_spin_orbit_coupling_eV": 1.34, "spin_orbit_coupling_included": true, "bare_ionisation_energy_eV": 5.53, "bare_electron_affinity_eV": 3.78}, "fit": "3 cells of BAs(110) on 1 of BiInO₃(010), with [1-1-2] along [100], in 49.7 Å² and 154 atoms; the film is strained by +2.0% and +0.5% in the plane and −0.3% along its normal", "values": {"valence_offset_eV": 2.14, "conduction_offset_eV": 0.22, "work_of_separation_J_per_m2": 2.07, "shortest_distance_across_A": 1.42, "interface_dipole_eV": 1.02, "alignment": "staggered (type II), with the lower conduction edge in BiInO₃ and the higher valence edge in BAs"}, "standard_errors": {}, "definitions": {"valence_offset_eV": "The film's valence edge less the substrate's.", "conduction_offset_eV": "The film's conduction edge less the substrate's.", "work_of_separation_J_per_m2": "The energy to part the interface into two relaxed slabs, with the film still strained.", "shortest_distance_across_A": "The shortest distance between an atom of the substrate and one of the film.", "interface_dipole_eV": "How far joining raises the film's levels against the substrate's, from where a common vacuum level puts them."}, "search": ["the learned potential PET-MAD, with D3's dispersion, relaxed 32 placings, and has a work of separation of 2.10 J/m² for this one", "BiInO₃ ends, before relaxing and in one cell of its face, in O₂, O at 0.5 Å, Bi₂In₂ at 1.1 Å, O₂ at 1.9 Å", "BAs ends, before relaxing and in one cell of its face, in BAs, BAs at 1.7 Å"], "other_endings": [], "bonding": "shortest distance across 1.42 Å (B–O, the film's atom first); contacts within 1.17 times their covalent radii and 0.7 Å of both atoms' shortest: B–O 4.0 per nm² at 1.42–1.44 Å, As–O 2.0 per nm² at 1.82 Å, B–In 2.0 per nm² at 2.45 Å, As–In 2.0 per nm² at 2.61 Å, As–Bi 2.0 per nm² at 2.77 Å", "structure": {"cell_A": [[5.972, 0.0, 0.0], [0.0, 8.322, 0.0], [0.0, 0.0, 56.0]], "symbols": "O O O Bi In In Bi O O O O O O Bi In In Bi O O O O O O Bi In In Bi O O O O O O Bi In In Bi O O O O O O Bi In In Bi O O O O O O Bi In In Bi O O O O O O Bi In In Bi O O O B As B As B As B As B As B As B As B As B As B As B As B As B As B As B As B As B As B As B As B As B As B As B As B As B As B As B As B As B As B As B As B As B As B As B As B As B As B As B As B As B As B As", "substrate_atoms": 70, "positions_from_the_learned_potential_A": [[4.52, 7.03, 6.96], [4.24, 1.94, 7.11], [5.77, 4.33, 7.48], [3.59, 3.95, 7.67], [0.15, 6.37, 8.03], [0.11, 2.24, 8.08], [3.06, 8.3, 7.63], [0.47, 0.25, 8.66], [2.16, 6.23, 8.62], [1.92, 2.89, 8.88], [4.62, 3.12, 9.55], [5.12, 6.32, 9.93], [3.4, 0.26, 9.81], [5.68, 0.03, 10.7], [2.98, 2.26, 10.62], [3.04, 6.46, 10.56], [0.4, 4.25, 10.68], [2.68, 4.47, 11.32], [0.99, 2.2, 11.53], [1.3, 7.11, 11.72], [4.21, 7.12, 12.34], [3.97, 2.22, 12.54], [5.69, 4.45, 12.79], [3.34, 4.17, 13.43], [0.0, 6.47, 13.44], [5.97, 2.31, 13.44], [2.64, 0.01, 13.44], [0.28, 0.29, 14.08], [2.01, 6.38, 14.33], [1.76, 2.96, 14.53], [4.74, 2.96, 15.15], [4.99, 6.38, 15.35], [3.26, 0.29, 15.6], [5.62, 0.01, 16.24], [2.98, 2.31, 16.24], [2.99, 6.47, 16.25], [0.35, 4.17, 16.25], [2.71, 4.45, 16.89], [0.98, 2.22, 17.14], [1.23, 7.12, 17.34], [4.21, 7.12, 17.96], [3.97, 2.22, 18.16], [5.69, 4.45, 18.41], [3.34, 4.17, 19.05], [0.0, 6.47, 19.05], [5.97, 2.31, 19.06], [2.64, 0.01, 19.06], [0.28, 0.29, 19.7], [2.01, 6.38, 19.95], [1.76, 2.96, 20.15], [4.79, 2.97, 20.8], [4.99, 6.37, 21.0], [3.28, 0.29, 21.22], [5.68, 8.28, 21.9], [3.01, 2.29, 21.8], [2.97, 6.53, 21.87], [0.35, 4.25, 21.81], [2.8, 4.46, 22.41], [1.06, 2.28, 22.81], [1.22, 7.09, 22.97], [4.18, 7.18, 23.65], [4.0, 2.13, 23.75], [5.58, 4.48, 23.94], [3.37, 4.15, 24.46], [5.57, 6.39, 25.14], [0.04, 2.38, 24.62], [2.6, 0.1, 24.66], [0.28, 0.33, 25.62], [1.68, 6.22, 25.53], [2.11, 2.72, 25.72], [0.73, 6.35, 48.52], [4.89, 5.54, 49.04], [1.93, 3.42, 47.24], [1.97, 5.48, 47.24], [0.94, 6.2, 45.54], [4.92, 5.51, 45.55], [3.92, 6.19, 43.87], [1.94, 5.5, 43.87], [0.94, 6.19, 42.18], [4.93, 5.5, 42.18], [3.92, 6.19, 40.49], [1.94, 5.5, 40.49], [0.94, 6.19, 38.81], [4.93, 5.5, 38.81], [1.93, 3.41, 37.12], [1.94, 5.5, 37.12], [0.94, 6.19, 35.44], [4.93, 5.5, 35.44], [3.92, 6.19, 33.75], [1.94, 5.5, 33.75], [0.94, 6.19, 32.07], [4.93, 5.5, 32.07], [3.96, 6.2, 30.4], [1.98, 5.5, 30.4], [1.01, 6.2, 28.71], [5.01, 5.5, 28.74], [4.1, 6.23, 27.09], [2.16, 5.47, 27.11], [2.72, 0.8, 48.52], [0.91, 8.32, 49.04], [3.93, 6.19, 47.24], [3.96, 8.26, 47.24], [2.93, 0.65, 45.54], [0.94, 8.28, 45.55], [5.92, 0.64, 43.87], [3.93, 8.27, 43.87], [2.93, 0.64, 42.18], [0.95, 8.27, 42.18], [5.92, 0.64, 40.49], [3.93, 8.27, 40.49], [2.93, 0.64, 38.81], [0.95, 8.27, 38.81], [3.92, 6.19, 37.12], [3.93, 8.27, 37.12], [2.93, 0.64, 35.44], [0.95, 8.27, 35.44], [5.92, 0.64, 33.75], [3.93, 8.27, 33.75], [2.93, 0.64, 32.07], [0.95, 8.27, 32.07], [5.91, 0.63, 30.37], [3.92, 8.28, 30.4], [2.88, 0.65, 28.75], [0.94, 8.27, 28.67], [5.86, 0.66, 26.97], [3.9, 8.27, 27.14], [4.71, 3.58, 48.52], [2.9, 2.77, 49.04], [5.92, 0.64, 47.24], [5.95, 2.71, 47.24], [4.92, 3.42, 45.54], [2.93, 2.73, 45.55], [1.93, 3.41, 43.87], [5.92, 2.72, 43.87], [4.92, 3.41, 42.18], [2.94, 2.72, 42.18], [1.93, 3.41, 40.49], [5.92, 2.72, 40.49], [4.92, 3.41, 38.81], [2.94, 2.72, 38.81], [5.92, 0.64, 37.12], [5.92, 2.72, 37.12], [4.92, 3.41, 35.44], [2.94, 2.72, 35.44], [1.93, 3.41, 33.75], [5.92, 2.72, 33.75], [4.92, 3.41, 32.07], [2.94, 2.72, 32.07], [1.91, 3.42, 30.39], [5.91, 2.72, 30.4], [4.84, 3.44, 28.78], [2.89, 2.73, 28.71], [1.82, 3.31, 26.97], [5.81, 2.76, 27.17]], "relaxed_positions_A": [[4.52, 7.03, 6.96], [4.24, 1.94, 7.11], [5.77, 4.33, 7.48], [3.59, 3.95, 7.67], [0.15, 6.37, 8.03], [0.11, 2.24, 8.08], [3.06, 8.3, 7.63], [0.47, 0.25, 8.66], [2.16, 6.23, 8.62], [1.92, 2.89, 8.88], [4.62, 3.12, 9.55], [5.12, 6.32, 9.93], [3.4, 0.26, 9.81], [5.68, 0.03, 10.7], [2.98, 2.26, 10.62], [3.04, 6.46, 10.56], [0.4, 4.25, 10.68], [2.68, 4.47, 11.32], [0.99, 2.2, 11.53], [1.3, 7.11, 11.72], [4.21, 7.12, 12.34], [3.97, 2.22, 12.54], [5.69, 4.45, 12.79], [3.34, 4.17, 13.43], [0.0, 6.47, 13.44], [5.97, 2.31, 13.44], [2.64, 0.01, 13.44], [0.28, 0.29, 14.08], [2.01, 6.38, 14.33], [1.76, 2.96, 14.53], [4.74, 2.96, 15.15], [4.99, 6.38, 15.35], [3.26, 0.29, 15.6], [5.62, 0.01, 16.24], [2.98, 2.31, 16.24], [2.99, 6.47, 16.25], [0.35, 4.17, 16.25], [2.71, 4.45, 16.89], [0.98, 2.22, 17.14], [1.23, 7.12, 17.34], [4.21, 7.12, 17.96], [3.97, 2.22, 18.16], [5.69, 4.45, 18.41], [3.34, 4.17, 19.05], [0.0, 6.47, 19.05], [5.97, 2.31, 19.06], [2.64, 0.01, 19.06], [0.28, 0.29, 19.7], [2.01, 6.38, 19.95], [1.76, 2.96, 20.15], [4.78, 3.0, 20.77], [4.96, 6.37, 20.98], [3.24, 0.29, 21.2], [5.69, 8.24, 21.92], [3.01, 2.28, 21.8], [2.95, 6.54, 21.89], [0.36, 4.26, 21.82], [2.8, 4.46, 22.4], [1.06, 2.3, 22.78], [1.16, 7.0, 22.93], [4.17, 7.19, 23.65], [4.01, 2.15, 23.74], [5.61, 4.47, 23.92], [3.39, 4.16, 24.46], [5.61, 6.39, 25.11], [0.06, 2.38, 24.6], [2.63, 0.13, 24.73], [0.3, 0.35, 25.62], [1.72, 6.28, 25.53], [2.16, 2.7, 25.73], [0.74, 6.37, 48.55], [4.91, 5.56, 49.07], [1.95, 3.43, 47.27], [1.99, 5.5, 47.26], [0.95, 6.21, 45.56], [4.94, 5.52, 45.57], [3.94, 6.2, 43.89], [1.96, 5.51, 43.89], [0.95, 6.2, 42.21], [4.94, 5.51, 42.21], [3.94, 6.2, 40.52], [1.96, 5.51, 40.52], [0.95, 6.2, 38.84], [4.94, 5.51, 38.84], [1.95, 3.43, 37.15], [1.96, 5.51, 37.15], [0.95, 6.2, 35.47], [4.94, 5.51, 35.46], [3.94, 6.2, 33.78], [1.96, 5.51, 33.78], [0.95, 6.2, 32.09], [4.94, 5.51, 32.09], [3.97, 6.22, 30.41], [2.0, 5.51, 30.42], [1.04, 6.2, 28.72], [5.03, 5.51, 28.75], [4.14, 6.23, 27.07], [2.19, 5.48, 27.1], [2.73, 0.82, 48.55], [0.92, 8.33, 49.07], [3.94, 6.21, 47.27], [3.98, 8.27, 47.26], [2.94, 0.66, 45.56], [0.96, 8.3, 45.57], [5.93, 0.66, 43.89], [3.95, 8.29, 43.89], [2.94, 0.66, 42.21], [0.96, 8.29, 42.21], [5.93, 0.66, 40.52], [3.95, 8.29, 40.52], [2.94, 0.66, 38.84], [0.96, 8.29, 38.84], [3.94, 6.2, 37.15], [3.95, 8.29, 37.15], [2.94, 0.66, 35.47], [0.96, 8.29, 35.46], [5.93, 0.66, 33.78], [3.95, 8.29, 33.78], [2.94, 0.66, 32.09], [0.96, 8.29, 32.09], [5.92, 0.65, 30.39], [3.94, 8.29, 30.42], [2.9, 0.67, 28.77], [0.95, 8.27, 28.68], [5.88, 0.68, 26.96], [3.93, 8.28, 27.17], [4.72, 3.59, 48.55], [2.91, 2.78, 49.07], [5.93, 0.66, 47.27], [5.97, 2.72, 47.26], [4.93, 3.44, 45.56], [2.95, 2.75, 45.57], [1.95, 3.43, 43.89], [5.94, 2.74, 43.89], [4.93, 3.43, 42.21], [2.95, 2.74, 42.21], [1.95, 3.43, 40.52], [5.94, 2.74, 40.52], [4.93, 3.43, 38.84], [2.95, 2.74, 38.84], [5.93, 0.66, 37.15], [5.94, 2.74, 37.15], [4.93, 3.43, 35.47], [2.95, 2.74, 35.46], [1.95, 3.43, 33.78], [5.94, 2.74, 33.78], [4.93, 3.43, 32.09], [2.95, 2.74, 32.09], [1.93, 3.43, 30.41], [5.92, 2.73, 30.42], [4.85, 3.46, 28.8], [2.9, 2.75, 28.73], [1.84, 3.32, 26.96], [5.82, 2.78, 27.17]], "largest_force_eV_per_A": 0.068}, "notes_on_the_results": {"warnings": ["The comparison with measurements had no search of the whole zone, and took every spin–orbit shift from r²SCAN, so it doesn't test how the edges of BiInO₃ are found here."]}, "run_times": ["structure search with the learned potential PET-MAD and D3 (154 atoms): 470 s on 16 vCPUs (AMD EPYC).", "r²SCAN+rVV10 potentials and edges of a bulk crystal in our DFT code, 2 runs (2 to 20 atoms): 4 to 10 s each on 16 vCPUs (AMD EPYC).", "HSE06 band edges of a bulk crystal in our DFT code (20 atoms): 13 s on 60 vCPUs (AMD EPYC).", "HSE06 band edges of a bulk crystal in our DFT code (2 atoms): 8 s on 16 vCPUs (Intel Xeon).", "r²SCAN+rVV10 relaxation of a slab in our DFT code, 3 runs (70 to 154 atoms): 42 to 766 s each on 16 vCPUs (AMD EPYC).", "r²SCAN+rVV10 single point of a slab in our DFT code, 3 runs (70 to 154 atoms): 54 to 219 s each on 16 vCPUs (AMD EPYC).", "HSE06 band edges of BiInO₃, at listed points and over the zone, in our DFT code (20 atoms): 39 s on 16 vCPUs (Intel Xeon).", "HSE06 band edges of BiInO₃ over the zone, without and with spin–orbit coupling, each started from r²SCAN, in our DFT code (20 atoms): 426 s on 16 vCPUs (Intel Xeon).", "HSE06 band edges of BAs, at listed points and over the zone, in our DFT code (2 atoms): 9 s on 16 vCPUs (AMD EPYC)."]}